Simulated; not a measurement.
{"property": "segregation of a dopant, solute or vacancy to a planar fault", "host": "SiC", "host_structure": "zinc-blende", "fault": "extrinsic stacking fault on (1 1 1)", "guest": "Tl on a site of Si, at a charge of −1", "series": ["Guests on sites of Si at the extrinsic stacking fault on (1 1 1) in zinc-blende SiC"], "definition": "A segregation energy is that of the cell with the guest at a site, less that with it at the reference, 11.6 Å from the fault's middle. A negative one means that the fault binds the guest. The cell has a uniform background of opposite charge, and no free carriers. The record is for this charge alone, which needn't be the stable one. The fault is polar: in r²SCAN an electron's potential energy steps by +0.253 eV across it, as the height rises towards the cation face. So a negative guest lies 0.253 eV higher anywhere above the fault, until free carriers screen the step. Its energies are shifted to count from the crystal on the other side, with the repeated cell's own field taken out. Every method takes r²SCAN's step, so they agree more than they otherwise would.", "method": "r²SCAN, with plane waves and PAW, in a fixed periodic cell of 240 sites, in which the faults lie 25 Å apart and the guest 10.7 Å from its images. The learned potential PET-MAD, which knows no charge, relaxed 24 starts, with the guest or its neighbours pushed off each site. r²SCAN relaxed every atom, from each ideal site, shaken and without symmetry. The plane waves faded out smoothly about a cutoff of 390 eV, with Gaussian smearing of 0.01 eV, and energies are taken to zero width. The k-mesh was 2×2×1, shifted off Γ. The DFT code's search for lower electronic states ran on each final structure, and included magnetic ones. HSE06 and PBEsol repeated the main sites as single points on r²SCAN's structures, at 390 and 390 eV. The structures were scaled by 1.000 for PBEsol, which brings the pure host to that functional's own volume. There is no spin–orbit coupling, and no vibration or temperature. Neighbours are listed out to 2.30 Å, or to 1.22 times the nearest one's distance if that is more.", "known_errors": "No segregation energy has been checked against a measurement. Wider or longer cells moved ten guests' energies by 0.003 eV (3%) on average, and at most by 0.019. A search with about three times the starts, and harder shakes, changed one of 32 cases drawn at random by over 0.01 eV: an interstitial H, by 0.08. None of those guests had a lone pair.", "segregation_energy_on_the_site_nearest_the_fault's_middle_eV": {"r2SCAN": 0.133, "HSE06": 0.134, "PBEsol": 0.148}, "agreement": "The methods agree on the sign. They span 0.015, or 11% of their mean size.", "lowest_site_near_the_fault": {"height_ang": -3.47, "segregation_energy_eV": {"r2SCAN": -0.023, "HSE06": -0.024, "PBEsol": -0.014}}, "sites": [{"height_ang": -0.95, "segregation_energy_eV": {"r2SCAN": 0.133, "HSE06": 0.134, "PBEsol": 0.148}, "r2SCAN": {"without_the_guest": {"stacking": "cubic", "neighbours_ang": "4 C at 1.885", "bader_charge_e": 2.9}, "neighbours_ang": "1 C at 2.160, 3 C at 2.175", "move_off_the_site_ang": 0.04, "bader_charge_e": 0.83, "gap_on_a_mesh_that_misses_the_band_edges_eV": 1.72}}, {"height_ang": 1.57, "segregation_energy_eV": {"r2SCAN": 0.11, "HSE06": 0.112, "PBEsol": 0.119}, "r2SCAN": {"without_the_guest": {"stacking": "hexagonal", "neighbours_ang": "3 C at 1.888, 1 C at 1.893", "bader_charge_e": 2.88}, "neighbours_ang": "3 C at 2.166, 1 C at 2.171", "move_off_the_site_ang": 0.01, "bader_charge_e": 0.79, "gap_on_a_mesh_that_misses_the_band_edges_eV": 1.66}}, {"height_ang": -3.47, "segregation_energy_eV": {"r2SCAN": -0.023, "HSE06": -0.024, "PBEsol": -0.014}, "r2SCAN": {"without_the_guest": {"stacking": "hexagonal", "neighbours_ang": "3 C at 1.888, 1 C at 1.893", "bader_charge_e": 2.88}, "neighbours_ang": "3 C at 2.166, 1 C at 2.173", "move_off_the_site_ang": 0.0, "bader_charge_e": 0.79, "gap_on_a_mesh_that_misses_the_band_edges_eV": 1.78}}, {"height_ang": 4.09, "segregation_energy_eV": {"r2SCAN": 0.264}, "r2SCAN": {"without_the_guest": {"stacking": "cubic", "neighbours_ang": "4 C at 1.885", "bader_charge_e": 2.9}, "neighbours_ang": "1 C at 2.158, 3 C at 2.176", "move_off_the_site_ang": 0.04, "bader_charge_e": 0.83, "gap_on_a_mesh_that_misses_the_band_edges_eV": 1.64}}, {"height_ang": -11.01, "segregation_energy_eV": {"r2SCAN": -0.001}, "r2SCAN": {"without_the_guest": {"stacking": "cubic", "neighbours_ang": "4 C at 1.886", "bader_charge_e": 2.89}, "neighbours_ang": "3 C at 2.164, 1 C at 2.172", "move_off_the_site_ang": 0.0, "bader_charge_e": 0.79, "gap_on_a_mesh_that_misses_the_band_edges_eV": 1.94}}, {"height_ang": 11.64, "role": "the reference", "stands_at_eV": 0.253, "r2SCAN": {"without_the_guest": {"stacking": "cubic", "neighbours_ang": "4 C at 1.886", "bader_charge_e": 2.89}, "neighbours_ang": "3 C at 2.164, 1 C at 2.172", "move_off_the_site_ang": 0.0, "bader_charge_e": 0.79, "gap_on_a_mesh_that_misses_the_band_edges_eV": 1.86}}], "clean_fault_r2SCAN": {"energy_mJ_per_m2": -1.5, "expansion_along_the_normal_ang": 0.015, "volume_for_each_site_ang3": 10.34}, "perfect_crystal_r2SCAN": {"space_group": "F-43m (216)", "unstrained_cell_to_which_the_indices_refer": {"a_ang": 4.356, "b_ang": 4.356, "c_ang": 4.356, "alpha": 90.0, "beta": 90.0, "gamma": 90.0}, "bulk_modulus_at_fixed_shape_and_sites_GPa": 227, "unstrained_gap_eV": 1.72}, "structures_r2SCAN": {"about": "The atoms are those nearest the guest, in Å from it, with z along the fault's normal.", "cell_ang": [[9.241, -5.336, 0.0], [0.0, 10.671, 0.0], [0.0, 0.0, 25.167]], "at_a_height_of_-0.95_ang": ["Tl 0.000 0.000 0.000", "C 0.000 0.000 2.160", "C -1.765 -1.019 -0.759", "C 1.765 -1.019 -0.759", "C 0.000 2.038 -0.759", "Si 1.552 0.896 2.538", "Si 0.000 -1.792 2.538", "Si -1.552 0.896 2.538", "Si 1.543 2.710 -0.051", "Si 3.118 -0.018 -0.051", "Si -1.575 -2.692 -0.051", "Si 1.575 -2.692 -0.051", "Si -3.119 -0.018 -0.051", "Si -1.544 2.710 -0.051", "Si -1.575 -0.909 -2.580", "Si 1.575 -0.909 -2.580", "Si 0.000 1.818 -2.580", "C 0.000 0.000 -3.175"], "at_the_reference": ["Tl 0.000 0.000 0.000", "C 1.765 1.019 -0.728", "C 0.000 -2.038 -0.728", "C -1.765 1.019 -0.728", "C 0.000 0.000 2.172", "Si 1.578 2.692 -0.018", "Si 3.120 0.020 -0.018", "Si -1.542 -2.712 -0.018", "Si 1.542 -2.712 -0.018", "Si -3.120 0.020 -0.018", "Si -1.577 2.692 -0.018", "Si -1.547 -0.893 2.560", "Si 1.547 -0.893 2.560", "Si 0.000 1.787 2.560", "Si 1.576 0.910 -2.544", "Si 0.000 -1.820 -2.544", "Si -1.576 0.910 -2.544"]}, "run_times": ["r²SCAN relaxation of the perfect crystal, in the DFT code (2 atoms): 8 s on 8 vCPUs (AMD EPYC).", "r²SCAN relaxation of a fault, with single points of it and of the perfect crystal, in the DFT code, 2 runs (20 to 38 atoms): 52 to 78 s each on 16 vCPUs (AMD EPYC, Intel Xeon 6975P-C).", "a search of a guest's sites and forms on the learned potential PET-MAD (240 atoms): 110 s on 16 vCPUs (Intel Xeon).", "r²SCAN runs of the wide cell without a guest, in the DFT code, 2 runs (240 atoms): 9 to 117 s each on 16 vCPUs (AMD EPYC, AMD EPYC 9755).", "r²SCAN relaxation and single point of a guest at one site, in the DFT code, 6 runs (240 atoms): 101 to 382 s each on 16 vCPUs (AMD EPYC, Intel Xeon).", "HSE06 single points on r²SCAN's structures, in the DFT code (240 atoms): 950 s on 32 vCPUs (Intel Xeon).", "PBEsol search for the perfect crystal's volume, in the DFT code (2 atoms): 3 s on 8 vCPUs (AMD EPYC).", "PBEsol single points on r²SCAN's structures, in the DFT code, 4 runs (240 atoms): 71 to 113 s each on 16 vCPUs (Intel Xeon 6975P-C)."]}